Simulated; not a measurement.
{"series": "Local modes of S_Si–F_i in silicon, by charge", "what_changes": "the charge", "about": "These values are gathered from the members' own records, and the series may have further members that aren't given here. A pair of members is compared in the methods that have both. The methods disagree on it if two put it in opposite orders, each by more than any stated margin, and it's otherwise too close to tell if one is within that margin. Signs are counted likewise. A percentage is null where the mean size is within the margin. Agreement between methods doesn't show that they're right.", "quantities": [{"quantity": "the harmonic wavenumber of the highest local vibrational mode of the defect's light atoms and their neighbours, in cm⁻¹", "methods_and_checks": ["Plane-wave PAW DFT in VASP, by finite displacements, in cells of 64 to 224 sites. Each method relaxes the defect itself, on one fixed lattice. A mode counts as local only outside the host's phonon bands, so a defect with none may still vibrate faster than one whose mode lies in a gap between them. Another method's value is for the mode that is highest in r²SCAN, though it may not be that method's own highest. It's r²SCAN's value times their ratio, which may be from a smaller cell or fewer k-points. A small v is a vacancy. For modes of heavier atoms, r²SCAN passed a check against 45 measured lines in semiconductors, with none in an oxide. It found no mode for one. Its harmonic values of the rest were 2.0% off on average and 9% at worst, and its changes between defects in one host were 8% off, with the right sign in 269 of the 270 that were over 3%. HSE06 was about 2% off, and PBEsol and RPBE 3 to 4% too low."], "members": [{"member": "0", "note": "In r²SCAN it lies 59% above the host's phonon bands. The light atom with the largest share is F (64%), which is nearest to Si at 1.62 Å. A small gap between its levels may soften it.", "r²SCAN": 824.0, "HSE06": 834.0, "PBEsol": 770.0, "RPBE": 779.0}, {"member": "+1", "note": "In r²SCAN it lies 59% above the host's phonon bands. The light atom with the largest share is F (63%), which is nearest to Si at 1.62 Å.", "r²SCAN": 826.0, "HSE06": 837.0, "PBEsol": 780.0, "RPBE": 782.0}], "agreement": {"margin": 10.0, "all methods": {"on_each_member's_sign": {"agree": 2, "disagree": 0}, "on_each_pair's_order": {"agree": 0, "disagree": 0, "too_close_to_tell": 1}}, "HSE06 against r²SCAN": {"on_each_member's_sign": {"agree": 2, "disagree": 0}, "on_each_pair's_order": {"agree": 0, "disagree": 0, "too_close_to_tell": 1}, "mean_difference": 10.5, "mean_absolute_difference_as_percent_of_the_mean_size": 1.3, "mean_absolute_difference_in_changes_between_members_as_percent_of_their_mean_size": null}, "PBEsol against r²SCAN": {"on_each_member's_sign": {"agree": 2, "disagree": 0}, "on_each_pair's_order": {"agree": 0, "disagree": 0, "too_close_to_tell": 1}, "mean_difference": -50.0, "mean_absolute_difference_as_percent_of_the_mean_size": 6.1, "mean_absolute_difference_in_changes_between_members_as_percent_of_their_mean_size": null}, "RPBE against r²SCAN": {"on_each_member's_sign": {"agree": 2, "disagree": 0}, "on_each_pair's_order": {"agree": 0, "disagree": 0, "too_close_to_tell": 1}, "mean_difference": -44.5, "mean_absolute_difference_as_percent_of_the_mean_size": 5.4, "mean_absolute_difference_in_changes_between_members_as_percent_of_their_mean_size": null}}}]}